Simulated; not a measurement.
{"material": "Pnma PtSi(011) on I4/mmm Na₂HgO₂(001)", "family": "metals on semiconductors and insulators", "design": {"substrate": "Na2HgO2", "film": "PtSi", "fit": 1}, "method": "One abrupt interface between two stoichiometric slabs in vacuum, at 0 K, with the film strained to the substrate. Indices are on the axes of each space group's standard setting. Each crystal was relaxed beforehand in r²SCAN+rVV10 in VASP. The learned potential PET-MAD ranked its faces and endings, and with D3 chose the arrangement, and but for magnetic metals and some other magnets set the film's thinning and inner displacements and each slab's far face, which DFT holds as they are. r²SCAN+rVV10 in our DFT code (PAW, 480 eV, dipole correction) relaxed up to 6 Å on each side of the interface, and the same atoms of each slab alone, for up to three pairs of endings. The values are those of the pair with the highest work of separation less the cost of its two cuts, which is the potential's less what the bare slabs gain in DFT. Band edges are those of the unstrained bulk crystals in HSE06, plus any spin–orbit shift from r²SCAN in VASP, lined up by the atoms' potentials in each slab's middle, and followed to the interface along any field there.", "check_against_measurements": {"summary": "The barriers were compared with published measurements on 249 pairs, whatever face was measured and with a pair's two barriers related by its measured gap, and were 0.45 eV off for electrons and 0.53 for holes (root mean square), with the largest misses on wide gaps. Their differences between two substrates under one metal beat predicting none, though for electrons only narrowly without the gaps of over 5 eV, but those between two metals on one substrate didn't: they were 0.44 eV off against 0.38, though 70% of those measured at 0.2 eV or more had the right sign. The works were compared with those of 62 pairs, mostly from liquid drops on ceramics or glass and then raised by 28% (the median by which the solid metals' calculated surface energies exceed their liquids' measured surface tensions), and were 0.76 J/m² too high on average, most of all on nitrides, SiC and diamond, and their differences were worse than predicting none (1.04 against 0.54 J/m²). The dipole is unchecked. Where two metals' barriers were calculated to differ by 0.65 eV or more, the measured difference was typically a third of that, so a ranking of metals is the calculation's, and may not hold in real contacts. The 25 electron barriers that were calculated at 0.6 eV or less, with 1.5 eV or more for holes, were 0.5 eV too low on average. About a fifth of the library was added after this comparison: most of its magnets, ordered alloys and semimetals, every crystal of over 24 atoms, and those with Pr, Nd or a noble gas. Eleven electron barriers with those metals, seven of them Cr's, were then 0.77 eV off, or 0.43 without Cr on BN, which was 2.2 eV too low. Three more were stopped unfinished.", "properties": {"electron barrier": {"bar": "missed, with an error in a change of substrate of 0.63 eV, against a bar of 0.40 and 1.31 for predicting no change", "least_change_taken_as_resolved": "0.65 eV"}, "hole barrier": {"bar": "missed, with an error in a change of substrate of 0.80 eV, against a bar of 0.40 and 1.71 for predicting no change", "least_change_taken_as_resolved": "0.8 eV"}}, "failed": {"a barrier's change between two metals on one substrate": "an error of 0.44 eV, against a bar of 0.40 and 0.38 for predicting no change", "work of separation": "an error in a change of 1.04 J/m², against a bar of 0.45 and 0.54 for predicting no change"}}, "known_limit": "Against measurements of liquid metals on crystals with a gap, this method's works of separation did worse than predicting no change. They are those of ideal, clean faces, and can be many times the measured ones, above all on diamond, SiC and nitrides. Our DFT code often warns that a k-mesh, which is shifted off Γ, lacks the crystal's symmetry. For 107 bulk crystals with that warning, the HSE06 gaps were within 0.1 eV of VASP's. Its effect on the slabs is untested.", "warnings": ["Nothing tests how far the two crystals would react in time, or whether this interface could be grown. Other faces, endings or oxygen contents can give very different values."], "caution": "Some of these results are doubtful; see the notes after them.", "substrate": {"formula": "Na2HgO2", "space_group": "I4/mmm", "lattice_lengths_A": [3.349, 3.349, 13.312], "face": "(001)", "cells_in_the_ending": 1, "outer_planes_before_relaxing": "Na, O at 0.4 Å, Hg at 2.4 Å", "on_the_relaxed_bare_face": "each element's outermost atom lies at a depth of 0.0 Å for Na, 0.3 Å for O and 2.3 Å for Hg", "hse06_gap_eV": 2.79, "r2scan_rvv10_gap_without_spin_orbit_coupling_eV": 1.97, "spin_orbit_coupling_included": true, "bare_ionisation_energy_eV": 4.48, "bare_electron_affinity_eV": 1.69}, "film": {"formula": "PtSi", "space_group": "Pnma", "lattice_lengths_A": [5.611, 3.606, 5.932], "face": "(011)", "cells_in_the_ending": 1, "outer_planes_before_relaxing": "Si₂, Pt₂ at 0.9 Å, Pt₂ at 1.2 Å, Si₂ at 2.1 Å", "on_the_relaxed_bare_face": "each element's outermost atom lies at a depth of 0.0 Å for Si and 1.0 Å for Pt", "note": "The lattice lengths are the unstrained crystal's, and the bare levels the strained film's.", "bare_work_function_eV": 5.04}, "fit": "3 cells of PtSi(011) on 10 of Na₂HgO₂(001), with [01-1] along [010], in 112.2 Å² and 246 atoms; the film is strained by −0.5% and −3.5% in the plane and +2.2% along its normal", "values": {"electron_barrier_eV": 1.79, "hole_barrier_eV": 1.01, "work_of_separation_J_per_m2": 1.95, "shortest_distance_across_A": 1.57, "interface_dipole_eV": 1.57}, "standard_errors": {}, "definitions": {"electron_barrier_eV": "The substrate's conduction edge less the Fermi level.", "hole_barrier_eV": "The Fermi level less the substrate's valence edge.", "work_of_separation_J_per_m2": "The energy to part the interface into two relaxed slabs, with the film still strained.", "shortest_distance_across_A": "The shortest distance between an atom of the substrate and one of the film.", "interface_dipole_eV": "How far joining raises the film's levels against the substrate's, from where a common vacuum level puts them."}, "search": ["the learned potential PET-MAD, with D3's dispersion, relaxed 32 placings, and has a work of separation of 2.03 J/m² for this one", "Na₂HgO₂ ends, before relaxing and in one cell of its face, in Na, O at 0.4 Å, Hg at 2.4 Å", "PtSi ends, before relaxing and in one cell of its face, in Si₂, Pt₂ at 0.9 Å, Pt₂ at 1.2 Å, Si₂ at 2.1 Å"], "other_endings": [], "bonding": "shortest distance across 1.57 Å (Si–O, the film's atom first); contacts within 1.17 times their covalent radii and 0.7 Å of both atoms' shortest: Si–O 4.5 per nm² at 1.57–1.59 Å, Si–Na 1.8 per nm² at 3.09–3.13 Å, Pt–Na 4.5 per nm² at 3.42–3.49 Å", "structure": {"cell_A": [[6.698, 0.0, 0.0], [0.0, 16.745, 0.0], [0.0, 0.0, 46.08]], "symbols": "Na O Hg O Na Na O Hg O Na Na O Hg O Na Na O Hg O Na Na O Hg O Na Na O Hg O Na Na O Hg O Na Na O Hg O Na Na O Hg O Na Na O Hg O Na Na O Hg O Na Na O Hg O Na Na O Hg O Na Na O Hg O Na Na O Hg O Na Na O Hg O Na Na O Hg O Na Na O Hg O Na Na O Hg O Na Na O Hg O Na Na O Hg O Na Na O Hg O Na Na O Hg O Na Na O Hg O Na Na O Hg O Na Na O Hg O Na Na O Hg O Na Na O Hg O Na Na O Hg O Na Na O Hg O Na Si Si Pt Pt Pt Pt Si Si Si Si Pt Pt Pt Pt Si Si Si Si Pt Pt Pt Pt Si Si Si Si Pt Pt Pt Pt Si Si Si Si Pt Pt Pt Pt Si Si Si Si Pt Pt Pt Pt Si Si Si Si Pt Pt Pt Pt Si Si Si Si Pt Pt Pt Pt Si Si Si Si Pt Pt Pt Pt Si Si Si Si Pt Pt Pt Pt Si Si Si Si Pt Pt Pt Pt Si Si Si Si Pt Pt Pt Pt Si Si", "substrate_atoms": 150, "positions_from_the_learned_potential_A": [[1.68, 1.67, 7.14], [3.36, 3.35, 7.46], [0.01, 0.0, 9.45], [6.7, 16.74, 11.43], [1.67, 1.67, 11.79], [0.0, 0.0, 13.72], [1.67, 1.67, 14.09], [1.67, 1.67, 16.08], [1.67, 1.67, 18.08], [0.0, 0.0, 18.45], [1.68, 1.67, 20.43], [3.35, 3.29, 20.72], [0.0, 16.65, 22.78], [0.0, 16.62, 24.78], [1.64, 1.58, 25.12], [1.68, 5.02, 7.14], [3.36, 6.7, 7.46], [0.01, 3.35, 9.45], [6.7, 3.35, 11.43], [1.67, 5.02, 11.79], [0.0, 3.35, 13.72], [1.67, 5.02, 14.09], [1.67, 5.02, 16.08], [1.67, 5.02, 18.08], [0.0, 3.35, 18.45], [1.66, 5.01, 20.35], [3.37, 6.74, 20.78], [0.01, 3.39, 22.82], [0.0, 3.33, 24.82], [1.58, 4.89, 25.65], [1.68, 8.37, 7.14], [3.36, 10.05, 7.46], [0.01, 6.7, 9.45], [6.7, 6.7, 11.43], [1.67, 8.37, 11.79], [0.0, 6.7, 13.72], [1.67, 8.37, 14.09], [1.67, 8.37, 16.08], [1.67, 8.37, 18.08], [0.0, 6.7, 18.45], [1.68, 8.38, 20.38], [3.35, 10.07, 20.73], [0.31, 6.65, 22.77], [6.6, 6.64, 26.11], [1.6, 8.57, 25.17], [1.68, 11.72, 7.14], [3.36, 13.4, 7.46], [0.01, 10.05, 9.45], [6.7, 10.05, 11.43], [1.67, 11.72, 11.79], [0.0, 10.05, 13.72], [1.67, 11.72, 14.09], [1.67, 11.72, 16.08], [1.67, 11.72, 18.08], [0.0, 10.05, 18.45], [1.67, 11.72, 20.35], [3.39, 13.39, 20.72], [6.68, 10.06, 22.72], [6.65, 10.07, 24.71], [1.64, 11.59, 25.32], [1.68, 15.07, 7.14], [3.36, 16.74, 7.46], [0.01, 13.4, 9.45], [6.7, 13.4, 11.43], [1.67, 15.07, 11.79], [0.0, 13.4, 13.72], [1.67, 15.07, 14.09], [1.67, 15.07, 16.08], [1.67, 15.07, 18.08], [0.0, 13.4, 18.45], [1.68, 15.08, 20.36], [3.35, 16.72, 20.75], [0.28, 13.42, 22.78], [6.63, 12.96, 26.05], [1.74, 15.26, 25.45], [5.03, 1.67, 7.14], [0.01, 3.35, 7.46], [3.36, 0.0, 9.45], [3.35, 16.74, 11.43], [5.02, 1.67, 11.79], [3.35, 0.0, 13.72], [5.02, 1.67, 14.09], [5.02, 1.67, 16.08], [5.02, 1.67, 18.08], [3.35, 0.0, 18.45], [5.02, 1.67, 20.42], [0.01, 3.37, 20.83], [3.36, 16.73, 22.73], [3.36, 0.03, 24.72], [5.05, 1.58, 25.1], [5.03, 5.02, 7.14], [0.01, 6.7, 7.46], [3.36, 3.35, 9.45], [3.35, 3.35, 11.43], [5.02, 5.02, 11.79], [3.35, 3.35, 13.72], [5.02, 5.02, 14.09], [5.02, 5.02, 16.08], [5.02, 5.02, 18.08], [3.35, 3.35, 18.45], [5.03, 5.05, 20.4], [6.66, 6.7, 20.71], [3.39, 3.67, 22.78], [3.32, 3.0, 26.12], [5.1, 4.74, 25.71], [5.03, 8.37, 7.14], [0.01, 10.05, 7.46], [3.36, 6.7, 9.45], [3.35, 6.7, 11.43], [5.02, 8.37, 11.79], [3.35, 6.7, 13.72], [5.02, 8.37, 14.09], [5.02, 8.37, 16.08], [5.02, 8.37, 18.08], [3.35, 6.7, 18.45], [5.01, 8.36, 20.43], [0.01, 10.05, 20.74], [3.11, 6.4, 22.84], [3.28, 7.4, 26.09], [5.02, 8.59, 25.27], [5.03, 11.72, 7.14], [0.01, 13.4, 7.46], [3.36, 10.05, 9.45], [3.35, 10.05, 11.43], [5.02, 11.72, 11.79], [3.35, 10.05, 13.72], [5.02, 11.72, 14.09], [5.02, 11.72, 16.08], [5.02, 11.72, 18.08], [3.35, 10.05, 18.45], [5.02, 11.74, 20.4], [6.65, 13.4, 20.72], [3.33, 10.1, 22.7], [3.31, 10.15, 24.7], [4.96, 11.61, 25.27], [5.03, 15.07, 7.14], [0.01, 16.74, 7.46], [3.36, 13.4, 9.45], [3.35, 13.4, 11.43], [5.02, 15.07, 11.79], [3.35, 13.4, 13.72], [5.02, 15.07, 14.09], [5.02, 15.07, 16.08], [5.02, 15.07, 18.08], [3.35, 13.4, 18.45], [5.02, 15.05, 20.41], [0.01, 16.73, 20.8], [3.05, 13.42, 22.77], [3.33, 13.64, 26.06], [4.99, 15.28, 25.57], [1.46, 5.14, 38.94], [4.8, 4.24, 38.94], [0.12, 3.28, 38.1], [3.47, 6.09, 38.09], [2.89, 3.34, 37.81], [6.24, 0.46, 37.81], [1.52, 1.51, 37.01], [4.87, 2.29, 37.01], [3.17, 5.06, 35.96], [6.52, 4.3, 35.97], [1.8, 3.28, 35.09], [5.16, 6.09, 35.08], [4.62, 3.28, 34.71], [1.27, 0.51, 34.7], [3.28, 1.46, 33.8], [6.62, 2.31, 33.8], [4.94, 5.08, 32.85], [1.58, 4.28, 32.86], [3.58, 3.27, 31.99], [0.24, 6.09, 31.98], [6.39, 3.3, 31.62], [3.05, 0.46, 31.56], [5.03, 1.52, 30.7], [1.68, 2.23, 30.76], [6.61, 5.08, 29.7], [3.24, 4.26, 29.7], [5.23, 3.25, 28.9], [1.87, 6.13, 28.94], [1.29, 3.29, 28.7], [4.64, 0.53, 28.54], [6.64, 1.5, 27.7], [3.33, 2.46, 27.62], [1.46, 10.72, 38.94], [4.8, 9.82, 38.94], [0.12, 8.86, 38.1], [3.47, 11.68, 38.09], [2.89, 8.92, 37.81], [6.24, 6.04, 37.81], [1.52, 7.09, 37.01], [4.87, 7.87, 37.01], [3.17, 10.65, 35.96], [6.52, 9.88, 35.97], [1.8, 8.86, 35.09], [5.16, 11.67, 35.08], [4.62, 8.86, 34.71], [1.27, 6.09, 34.7], [3.28, 7.04, 33.8], [6.62, 7.9, 33.8], [4.96, 10.68, 32.84], [1.6, 9.88, 32.85], [3.6, 8.89, 31.95], [0.25, 11.67, 31.93], [6.41, 8.92, 31.58], [3.05, 6.06, 31.62], [5.03, 7.16, 30.78], [1.69, 7.86, 30.75], [6.61, 10.66, 29.59], [3.25, 9.86, 29.59], [5.2, 8.79, 28.76], [1.87, 11.74, 28.79], [1.29, 8.85, 28.62], [4.65, 6.06, 28.78], [6.65, 7.0, 27.65], [3.27, 7.72, 27.63], [1.46, 16.3, 38.94], [4.8, 15.4, 38.94], [0.12, 14.44, 38.1], [3.47, 0.51, 38.09], [2.89, 14.5, 37.81], [6.24, 11.62, 37.81], [1.52, 12.67, 37.01], [4.87, 13.45, 37.01], [3.17, 16.23, 35.96], [6.52, 15.47, 35.97], [1.8, 14.44, 35.09], [5.16, 0.5, 35.08], [4.62, 14.44, 34.71], [1.27, 11.67, 34.7], [3.28, 12.63, 33.8], [6.62, 13.48, 33.8], [4.94, 16.25, 32.84], [1.6, 15.45, 32.85], [3.59, 14.44, 31.97], [0.24, 0.49, 31.93], [6.4, 14.47, 31.62], [3.07, 11.64, 31.57], [5.04, 12.7, 30.73], [1.69, 13.4, 30.76], [6.61, 16.31, 29.61], [3.28, 15.52, 29.63], [5.24, 14.41, 28.91], [1.88, 0.58, 28.7], [1.33, 14.5, 28.73], [4.66, 11.66, 28.64], [6.64, 12.79, 27.63], [3.33, 13.45, 27.64]], "relaxed_positions_A": [[1.68, 1.67, 7.14], [3.36, 3.35, 7.46], [0.01, 0.0, 9.45], [6.7, 16.74, 11.43], [1.67, 1.67, 11.79], [0.0, 0.0, 13.72], [1.67, 1.67, 14.09], [1.67, 1.67, 16.08], [1.67, 1.67, 18.08], [0.0, 0.0, 18.45], [1.68, 1.68, 20.43], [3.34, 3.27, 20.75], [-0.01, 16.65, 22.77], [-0.01, 16.6, 24.76], [1.64, 1.58, 25.1], [1.68, 5.02, 7.14], [3.36, 6.7, 7.46], [0.01, 3.35, 9.45], [6.7, 3.35, 11.43], [1.67, 5.02, 11.79], [0.0, 3.35, 13.72], [1.67, 5.02, 14.09], [1.67, 5.02, 16.08], [1.67, 5.02, 18.08], [0.0, 3.35, 18.45], [1.66, 5.01, 20.37], [3.35, 6.74, 20.81], [0.02, 3.39, 22.8], [0.03, 3.33, 24.8], [1.56, 4.92, 25.6], [1.68, 8.37, 7.14], [3.36, 10.05, 7.46], [0.01, 6.7, 9.45], [6.7, 6.7, 11.43], [1.67, 8.37, 11.79], [0.0, 6.7, 13.72], [1.67, 8.37, 14.09], [1.67, 8.37, 16.08], [1.67, 8.37, 18.08], [0.0, 6.7, 18.45], [1.68, 8.37, 20.37], [3.34, 10.06, 20.72], [0.33, 6.78, 22.75], [6.56, 6.6, 26.18], [1.57, 8.58, 25.16], [1.68, 11.72, 7.14], [3.36, 13.4, 7.46], [0.01, 10.05, 9.45], [6.7, 10.05, 11.43], [1.67, 11.72, 11.79], [0.0, 10.05, 13.72], [1.67, 11.72, 14.09], [1.67, 11.72, 16.08], [1.67, 11.72, 18.08], [0.0, 10.05, 18.45], [1.67, 11.7, 20.35], [3.41, 13.39, 20.75], [6.66, 10.08, 22.71], [6.62, 10.08, 24.69], [1.62, 11.61, 25.33], [1.68, 15.07, 7.14], [3.36, 16.74, 7.46], [0.01, 13.4, 9.45], [6.7, 13.4, 11.43], [1.67, 15.07, 11.79], [0.0, 13.4, 13.72], [1.67, 15.07, 14.09], [1.67, 15.07, 16.08], [1.67, 15.07, 18.08], [0.0, 13.4, 18.45], [1.67, 15.09, 20.35], [3.35, 16.71, 20.74], [0.32, 13.43, 22.78], [6.59, 12.89, 26.11], [1.72, 15.23, 25.43], [5.03, 1.67, 7.14], [0.01, 3.35, 7.46], [3.36, 0.0, 9.45], [3.35, 16.74, 11.43], [5.02, 1.67, 11.79], [3.35, 0.0, 13.72], [5.02, 1.67, 14.09], [5.02, 1.67, 16.08], [5.02, 1.67, 18.08], [3.35, 0.0, 18.45], [5.02, 1.68, 20.41], [-0.0, 3.36, 20.83], [3.35, 16.71, 22.71], [3.35, 0.01, 24.69], [5.05, 1.57, 25.08], [5.03, 5.02, 7.14], [0.01, 6.7, 7.46], [3.36, 3.35, 9.45], [3.35, 3.35, 11.43], [5.02, 5.02, 11.79], [3.35, 3.35, 13.72], [5.02, 5.02, 14.09], [5.02, 5.02, 16.08], [5.02, 5.02, 18.08], [3.35, 3.35, 18.45], [5.03, 5.06, 20.4], [6.64, 6.69, 20.7], [3.49, 3.74, 22.79], [3.32, 2.94, 26.18], [5.09, 4.73, 25.69], [5.03, 8.37, 7.14], [0.01, 10.05, 7.46], [3.36, 6.7, 9.45], [3.35, 6.7, 11.43], [5.02, 8.37, 11.79], [3.35, 6.7, 13.72], [5.02, 8.37, 14.09], [5.02, 8.37, 16.08], [5.02, 8.37, 18.08], [3.35, 6.7, 18.45], [5.01, 8.34, 20.42], [0.01, 10.06, 20.74], [3.11, 6.46, 22.88], [3.26, 7.52, 26.13], [5.01, 8.58, 25.23], [5.03, 11.72, 7.14], [0.01, 13.4, 7.46], [3.36, 10.05, 9.45], [3.35, 10.05, 11.43], [5.02, 11.72, 11.79], [3.35, 10.05, 13.72], [5.02, 11.72, 14.09], [5.02, 11.72, 16.08], [5.02, 11.72, 18.08], [3.35, 10.05, 18.45], [5.02, 11.73, 20.39], [6.64, 13.39, 20.75], [3.32, 10.11, 22.69], [3.29, 10.19, 24.66], [4.93, 11.59, 25.32], [5.03, 15.07, 7.14], [0.01, 16.74, 7.46], [3.36, 13.4, 9.45], [3.35, 13.4, 11.43], [5.02, 15.07, 11.79], [3.35, 13.4, 13.72], [5.02, 15.07, 14.09], [5.02, 15.07, 16.08], [5.02, 15.07, 18.08], [3.35, 13.4, 18.45], [5.02, 15.05, 20.4], [0.0, 16.73, 20.8], [3.01, 13.4, 22.77], [3.32, 13.68, 26.13], [4.98, 15.28, 25.58], [1.48, 5.14, 39.01], [4.82, 4.24, 39.01], [0.14, 3.28, 38.17], [3.49, 6.1, 38.17], [2.91, 3.34, 37.88], [6.26, 0.46, 37.88], [1.54, 1.51, 37.08], [4.89, 2.29, 37.08], [3.19, 5.07, 36.03], [6.54, 4.31, 36.04], [1.82, 3.28, 35.16], [5.18, 6.09, 35.15], [4.64, 3.28, 34.78], [1.29, 0.51, 34.77], [3.3, 1.47, 33.87], [6.64, 2.32, 33.87], [4.96, 5.07, 32.91], [1.61, 4.28, 32.92], [3.58, 3.28, 32.01], [0.26, 6.09, 32.05], [6.4, 3.3, 31.69], [3.08, 0.47, 31.63], [5.05, 1.53, 30.76], [1.66, 2.2, 30.8], [6.61, 5.08, 29.75], [3.25, 4.26, 29.72], [5.24, 3.25, 28.93], [1.87, 6.11, 28.95], [1.3, 3.28, 28.74], [4.67, 0.54, 28.62], [6.64, 1.5, 27.72], [3.34, 2.39, 27.68], [1.48, 10.73, 39.01], [4.82, 9.82, 39.01], [0.14, 8.87, 38.17], [3.49, 11.68, 38.17], [2.91, 8.92, 37.88], [6.26, 6.04, 37.88], [1.54, 7.09, 37.08], [4.89, 7.87, 37.08], [3.19, 10.65, 36.03], [6.54, 9.89, 36.04], [1.82, 8.86, 35.16], [5.18, 11.67, 35.15], [4.64, 8.86, 34.78], [1.29, 6.1, 34.77], [3.3, 7.05, 33.87], [6.64, 7.9, 33.87], [4.98, 10.67, 32.9], [1.62, 9.88, 32.91], [3.61, 8.89, 32.0], [0.27, 11.66, 32.0], [6.43, 8.91, 31.64], [3.07, 6.08, 31.68], [5.05, 7.17, 30.84], [1.7, 7.85, 30.8], [6.62, 10.66, 29.62], [3.25, 9.86, 29.62], [5.2, 8.8, 28.79], [1.87, 11.74, 28.81], [1.3, 8.83, 28.69], [4.65, 6.06, 28.84], [6.63, 7.02, 27.71], [3.27, 7.7, 27.69], [1.48, 16.31, 39.01], [4.82, 15.4, 39.01], [0.14, 14.45, 38.17], [3.49, 0.52, 38.17], [2.91, 14.5, 37.88], [6.26, 11.63, 37.88], [1.54, 12.67, 37.08], [4.89, 13.45, 37.08], [3.19, 16.23, 36.03], [6.54, 15.47, 36.04], [1.82, 14.45, 35.16], [5.18, 0.51, 35.15], [4.64, 14.44, 34.78], [1.29, 11.68, 34.77], [3.3, 12.63, 33.87], [6.64, 13.48, 33.87], [4.97, 16.24, 32.91], [1.62, 15.45, 32.91], [3.61, 14.45, 32.04], [0.26, 0.48, 32.01], [6.42, 14.46, 31.68], [3.08, 11.64, 31.63], [5.05, 12.71, 30.79], [1.7, 13.39, 30.81], [6.63, 16.3, 29.67], [3.28, 15.51, 29.68], [5.24, 14.43, 28.93], [1.91, 0.58, 28.74], [1.33, 14.49, 28.78], [4.66, 11.68, 28.72], [6.63, 12.82, 27.68], [3.31, 13.44, 27.7]], "largest_force_eV_per_A": 0.056}, "notes_on_the_results": {"warnings": ["The joined cell has rearranged, moving an atom of O in Na₂HgO₂ by 1.6 Å, and another search could end elsewhere.", "The crystals have begun to react or mix, and the values include that. These atoms have lost at least half of their shortest bonds to their own crystal, and are bonded to the other: 5 O of Na₂HgO₂ (from Hg to Si)."]}, "run_times": ["structure search with the learned potential PET-MAD and D3 (246 atoms): 552 s on 16 vCPUs (AMD EPYC).", "r²SCAN+rVV10 potentials and edges of a bulk crystal in our DFT code (5 atoms): 4 s on 16 vCPUs (AMD EPYC).", "HSE06 band edges of a bulk crystal in our DFT code (5 atoms): 7 s on 16 vCPUs (AMD EPYC).", "r²SCAN+rVV10 relaxation of a slab in our DFT code, 3 runs (96 to 246 atoms): 220 to 1,521 s each on 16 vCPUs (AMD EPYC, Intel Xeon).", "r²SCAN+rVV10 single point of a slab in our DFT code (246 atoms): 449 s on 60 vCPUs (AMD EPYC).", "r²SCAN+rVV10 single point of a slab in our DFT code, 2 runs (96 to 150 atoms): 131 to 350 s each on 16 vCPUs (AMD EPYC)."]}